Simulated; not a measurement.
{"formula": "GaMo4Te4S4", "space_group": "F-43m", "property": "effective masses", "method": {"name": "r²SCAN without spin–orbit coupling or phonons, as the bare bands' conductivity masses, averaged over each edge's carriers at 300 K", "program": "The DFT code and BoltzTraP2 26.3.1"}, "notes": ["The distance to the next band is the least at one k-point, among the states within 0.1 eV of the edge.", "The masses are averaged over magnetic domains.", "A density-of-states mass is that of one band with both spins which would hold as many carriers.", "Spin–orbit coupling on its heavy atoms can change the masses markedly.", "The moments are held in their order, which a real crystal may have lost at 300 K. Another order, even of nearly the same energy, can halve or double a heavy mass.", "The remaining notes are on the crystal's structure and ground state.", "r²SCAN can choose the wrong magnetic order, or give one to a crystal that really has none."], "caution": "Some of these results are doubtful; see the notes after them.", "structure": {"cell": {"a": 10.658}, "sites": [["Ga", "4a", 0, 0, 0], ["Mo", "16e", 0.4064, 0.4064, 0.4064], ["Te", "16e", 0.137, 0.137, 0.137], ["S", "16e", 0.6237, 0.6237, 0.6237]], "relaxed_in": "r²SCAN", "starting_structure": "a guess, made by putting other elements into another crystal's structure, and relaxing or resizing it with learned potentials"}, "values": {"electron_mass_mₑ": 9.4, "electron_density_of_states_mass_mₑ": 5.3, "effective_density_of_conduction_states_at_300_K_per_cm3": 3e+20, "conduction_bottom_at": "X", "distance_to_the_next_conduction_band_of_its_spin_eV": 0.81, "distance_to_the_conduction_bottom_of_the_other_spin_eV": 0.83, "hole_mass_mₑ": 4.0, "hole_density_of_states_mass_mₑ": 3.7, "effective_density_of_valence_states_at_300_K_per_cm3": 1.8e+20, "valence_top_at": "Γ", "distance_to_the_next_valence_band_of_its_spin_eV": 0.0, "distance_to_the_valence_top_of_the_other_spin_eV": 0.01}, "ground_state": {"method": "r²SCAN", "program": "dft", "energy_above_hull_meV_per_atom": 0, "magnetic_order": "ferromagnetic", "kind_of_order_is_decided_in_this_method": false}, "notes_on_the_results": {"notes": ["The gap of these bands, 0.33 eV, is well under HSE06's, 0.86, but HSE06 can overstate the gaps of such compounds, so either may be the nearer.", "The real crystal may be a metal, without these band edges.", "The remaining notes are on the crystal's structure and ground state.", "The magnetic order is undecided, since no other order was obtained on this structure.", "A distortion to a lower symmetry strains the crystal by up to 0.9% and shifts atoms by up to 0.05 Å, which is averaged out in the structure that is given.", "In r²SCAN, a gap as narrow as this crystal's is often half the real one, or less."], "on_the_method": {"known_error": "We have no test on magnets or on bands as narrow as its electrons' and holes', whose masses depend strongly on the functional, and whose real carriers often hop as small polarons."}}, "run_times": {"this_property": ["r²SCAN single point with band energies, 6 runs (13 atoms, 128 k-points, spin-polarised): from 14 s (bands at 4 k-points) to 91 s (bands at 320 k-points) on 16 vCPUs (AMD EPYC), summing to 5.4 min.", "BoltzTraP2, band interpolation and Boltzmann transport (13 atoms, 11 bands, 329 irreducible k-points): 14 s on 4 vCPUs (AMD EPYC).", "Together these used 87 vCPU-minutes."]}}